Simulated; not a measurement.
{"formula": "TiNi6In", "space_group": "P4/mmm", "property": "plasma frequency and Fermi velocity", "method": {"name": "r²SCAN", "program": "The DFT code and BoltzTraP2 26.3.1", "known_error": "In our tests on 28 metals, its plasma frequencies missed the measured ones by 13% in the median and were mostly too high, most of all in the magnets Fe and FeSn, at 1.7 and 2.6 times the measured."}, "notes": ["BoltzTraP2 interpolated the bands from 3341 irreducible k-points. The sums over the Fermi surface are at 300 K, without spin–orbit coupling. The plasma frequency is Drude's, unscreened. All electrons are taken to have one mean free path λ, which isn't calculated. Correlations that make electrons heavier are left out.", "These are the figures of the magnetic order that is given, and can change much with that order."], "caution": "The crystal's structure or ground state is in some doubt; see the notes after the results.", "structure": {"cell": {"a": 3.64, "c": 7.232}, "sites": [["Ti", "1a", 0, 0, 0], ["Ni", "1c", 0.5, 0.5, 0], ["Ni", "1d", 0.5, 0.5, 0.5], ["Ni", "4i", 0, 0.5, 0.2382], ["In", "1b", 0, 0, 0.5]], "relaxed_in": "r²SCAN", "starting_structure": "a guess, made by putting other elements into another crystal's structure, and relaxing or resizing it with learned potentials"}, "values": {"plasma_frequency_eV": 3.03, "rms_fermi_velocity_1e5_m_per_s": 2.59, "resistivity_times_mean_free_path_1e-16_ohm_m2": 17.9, "lowest_plasma_frequency_eV": 2.72, "highest_plasma_frequency_eV": 3.17, "resistivity_times_mean_free_path_along_best_axis_1e-16_ohm_m2": 17.0, "resistivity_times_mean_free_path_along_worst_axis_1e-16_ohm_m2": 19.9, "spin_polarisation_of_current_percent": -1}, "ground_state": {"method": "r²SCAN", "program": "dft", "energy_above_hull_meV_per_atom": 25, "magnetic_order": "ferromagnetic", "kind_of_order_is_decided_in_this_method": false}, "notes_on_the_results": {"notes": ["The plasma frequency is 3.17 eV in the ab plane and 2.72 along c, with a root mean square of 3.03.", "The resistivity times λ is 17.0 × 10⁻¹⁶ Ω m² in the ab plane and 19.9 along c, with a harmonic mean of 17.9.", "The mean plasma frequency is 2.13 eV for the majority spin and 2.15 eV for the minority spin, which add in squares. In these sums the two spins have 0.09 and 0.54 states per eV and atom, with root-mean-square velocities of 4.89 and 1.98 × 10⁵ m/s. With one relaxation time, the current's spin polarisation is 1%, in favour of the minority spin.", "The remaining notes are on the crystal's structure and ground state.", "The magnetic order is undecided, since the lowest states are too close to rank with confidence. DFT often gives a metal weak moments that the real one lacks, so this one's may not be real."]}, "run_times": {"this_property": ["r²SCAN single point with band energies, 16 runs (8 atoms, 968 k-points, spin-polarised): from 9 s (bands at 90 k-points) to 24 s (bands at 320 k-points) on 16 vCPUs (AMD EPYC), summing to 5.2 min.", "BoltzTraP2, band interpolation and Boltzmann transport, 4 runs (8 atoms, 16 bands): from 8 s (90 irreducible k-points) to 18 s (1,274 irreducible k-points) on 4 vCPUs, summing to 43 s.", "BoltzTraP2, band interpolation and Boltzmann transport (8 atoms, 16 bands, 3,341 irreducible k-points): 63 s on 32 vCPUs (Intel Xeon).", "Together these used 2.0 vCPU-hours."]}}